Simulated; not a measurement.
{"formula": "SrBi7Ti6O24", "space_group": "P1", "property": "effective masses", "method": {"name": "r²SCAN without spin–orbit coupling or phonons, as the bare bands' conductivity masses, averaged over each edge's carriers at 300 K", "program": "The DFT code and BoltzTraP2 26.3.1", "known_error": "We have no test on magnets or on bands as narrow as its holes', whose masses depend strongly on the functional, and whose real carriers often hop as small polarons."}, "notes": ["A carrier's mass is the harmonic mean over directions.", "The distance to the next band is the least at one k-point, among the states within 0.1 eV of the edge.", "A density-of-states mass is that of one band with both spins which would hold as many carriers.", "The moments are held in their order, which a real crystal may have lost at 300 K. Another order, even of nearly the same energy, can halve or double a heavy mass.", "Values are capped at 50 mₑ. A heavier mass is only rough, and the interpolation's noise can make it far too light.", "Coordinates of k are in the reciprocal axes of the conventional cell.", "The remaining notes are on the crystal's structure and ground state.", "r²SCAN can choose the wrong magnetic order, or give one to a crystal that really has none."], "caution": "Some of these results are doubtful; see the notes after them.", "structure": {"cell": {"a": 5.39, "b": 5.405, "c": 17.007, "alpha": 81.05, "beta": 89.74, "gamma": 89.83}, "sites": [["Sr", "1a", -0.001, -0.0035, 0.0032], ["Bi", "1a", 0.0168, 0.9006, 0.3026], ["Bi", "1a", 0.4796, 0.3955, 0.3038], ["Bi", "1a", 0.4875, 0.6748, 0.7391], ["Bi", "1a", 0.5196, 0.5077, 0.0253], ["Bi", "1a", 0.5152, 0.8249, 0.4554], ["Bi", "1a", 0.9727, 0.3275, 0.4565], ["Bi", "1a", 0.9943, 0.1473, 0.749], ["Ti", "1a", 0.0027, 0.4221, 0.1369], ["Ti", "1a", 0.4814, 0.1836, 0.6199], ["Ti", "1a", 0.4864, 0.0587, 0.8759], ["Ti", "1a", 0.4872, 0.9343, 0.1377], ["Ti", "1a", 0.9973, 0.5543, 0.8775], ["Ti", "1a", 0.9922, 0.674, 0.6191], ["O", "1a", 0.0306, 0.3614, 0.2409], ["O", "1a", 0.0749, 0.565, 0.7516], ["O", "1a", 0.182, 0.3613, 0.621], ["O", "1a", 0.1826, 0.84, 0.8743], ["O", "1a", 0.2376, 0.5929, 0.3784], ["O", "1a", 0.2425, 0.6866, 0.1062], ["O", "1a", 0.2532, 0.0932, 0.3781], ["O", "1a", 0.2424, 0.19, 0.1044], ["O", "1a", 0.275, 0.321, 0.8866], ["O", "1a", 0.2849, 0.8639, 0.6246], ["O", "1a", 0.4186, 0.0794, 0.7506], ["O", "1a", 0.455, 0.8798, 0.2415], ["O", "1a", 0.5316, 0.9429, 0.9823], ["O", "1a", 0.5612, 0.2271, 0.517], ["O", "1a", 0.6987, 0.758, 0.844], ["O", "1a", 0.7302, 0.6727, 0.1168], ["O", "1a", 0.7006, 0.4275, 0.6582], ["O", "1a", 0.7358, 0.5893, 0.3782], ["O", "1a", 0.7517, 0.0905, 0.378], ["O", "1a", 0.7609, 0.9142, 0.6555], ["O", "1a", 0.7382, 0.1868, 0.1136], ["O", "1a", 0.7802, 0.2537, 0.8572], ["O", "1a", 0.9266, 0.7213, 0.5154], ["O", "1a", 0.9325, 0.5067, 0.9848]], "relaxed_in": "r²SCAN", "starting_structure": "a guess, made by putting other elements into another crystal's structure, and relaxing or resizing it with learned potentials"}, "values": {"electron_mass_mₑ": 2.7, "electron_masses_by_direction_mₑ": {"at 13° from the normal to the bc plane": 1.4, "at 13° from b": 2.5, "normal to the ab plane": "over 50"}, "electron_density_of_states_mass_mₑ": 1.6, "effective_density_of_conduction_states_at_300_K_per_cm3": 5.3e+19, "conduction_bottom_at": "zone-boundary point k = (0, 0, 0.5)", "distance_to_the_next_conduction_band_of_its_spin_eV": 2.44, "distance_to_the_conduction_bottom_of_the_other_spin_eV": 2.45, "hole_mass_mₑ": 3.1, "hole_masses_by_direction_mₑ": {"at 12° from b": 1.5, "at 11° from a": 3.3, "normal to the ab plane": "over 50"}, "hole_density_of_states_mass_mₑ": 1.8, "effective_density_of_valence_states_at_300_K_per_cm3": 5.9e+19, "valence_top_at": "zone-boundary point k = (0.5, 0.5, 0)", "distance_to_the_next_valence_band_of_its_spin_eV": 0.08, "distance_to_the_valence_top_of_the_other_spin_eV": 0.08}, "ground_state": {"method": "r²SCAN", "program": "dft", "energy_above_hull_meV_per_atom": 18, "magnetic_order": "ferromagnetic", "kind_of_order_is_decided_in_this_method": false}, "notes_on_the_results": {"notes": ["Electrons, whose edge lies at the zone-boundary point k = (0, 0, 0.5): 1.40 mₑ at 13° from the normal to the bc plane, 2.53 at 13° from b and 1800 normal to the ab plane, with a harmonic mean of 2.70. Their density-of-states mass, that of one band with both spins which would hold as many carriers as all their valleys do, is 1.64 mₑ. At the edge's own wavevector, the next band of its spin lies 2.45 eV higher. Among the states within 0.1 eV of the edge, that vertical distance falls to about 2.44 eV. The other spin's edge lies about 2.45 eV higher.", "Holes, whose edge lies at the zone-boundary point k = (0.5, 0.5, 0): 1.54 mₑ at 12° from b, 3.27 at 11° from a and 220 normal to the ab plane, with a harmonic mean of 3.13. Their density-of-states mass, that of one band with both spins which would hold as many carriers as all their valleys do, is 1.78 mₑ. At the edge's own wavevector, the next band of its spin lies 0.19 eV lower. Among the states within 0.1 eV of the edge, that vertical distance falls to about 0.08 eV. The other spin's edge lies about 0.08 eV lower.", "The gap of these bands, 0.24 eV, is well under HSE06's, 0.81, so their edges may be other states than the real ones, or have other shapes.", "The remaining notes are on the crystal's structure and ground state.", "The magnetic order is undecided, since the lowest states are too close to rank with confidence.", "The gap depends on the order: in r²SCAN and on the same k-points, another state, with opposed spins and no net moment, has a gap that is 0.22 eV wider.", "The ground state's band edges weren't searched for again with spin–orbit coupling, so its gap with that may be too wide.", "In r²SCAN, a gap as narrow as this crystal's is often half the real one, or less."]}, "run_times": {"this_property": ["r²SCAN single point with band energies, 7 runs (38 atoms, 96 k-points, spin-polarised): from 2.6 min (bands at 58 k-points) to 7.5 min (bands at 296 k-points) on 16 vCPUs (AMD EPYC), summing to 37 min.", "BoltzTraP2, band interpolation and Boltzmann transport (38 atoms, 8 bands, 580 irreducible k-points): 6 s on 4 vCPUs (AMD EPYC).", "Together these used 9.8 vCPU-hours."]}}